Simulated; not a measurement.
{"formula": "Y3AuC", "space_group": "Pnma", "property": "orbital make-up of the electronic states", "method": {"name": "r²SCAN, with Löwdin's projections of the states", "program": "our DFT code", "known_error": "In our tests on 61 crystals, our DFT code and VASP agreed within 0.05 eV on a centre and 1 point on a share nine times in ten, but another choice of orbitals often changes a share by 10 to 60% of itself, and typically moves a centre by 0.1 eV, or by 0.3 for an early metal's d and 0.7 for a metal's p."}, "notes": ["Our DFT code projects the states on free atoms' orbitals, made orthogonal by Löwdin's method, and our own script averages over energy, so counts and shares are approximate.", "A shell's centre is the mean energy of the middle 80% of its filled states, over all its element's atoms, and its marks are the means around their 10% and 90% points. Its count includes its share of the bonds, so a formally empty shell has one too.", "Energies are from the Fermi level, and states are counted down to −12 eV, or −17 for Y 4d and C 2p. A shell may have gaps between its marks, so its centre is a mean and needn't be a level. Weight in a distant band can pull a mark far out, and the centre too.", "Densities of states are of both spins, and are converged to about 5%, except beside narrow peaks and in dips. Those at the Fermi level are averaged over about 0.1 eV, so beside a steep edge they take in its tail.", "The rest of the states lies in shells that aren't named, such as most elements' outer s, or in no orbital, as between the atoms. Most metals' empty p shells aren't projected on, so their neighbours' counts and shares take in part of that weight.", "The d shell of Y is wide enough to take in part of the neighbours' states, so its weight in the filled states and at the Fermi level can be too high.", "These states are calculated without spin–orbit coupling, which would split Au 5d."], "values": {"filled_shells": {"Y 4d": {"electrons_per_atom": 2.0, "centre_eV": null, "lower_mark_eV": null, "upper_mark_eV": -0.2}, "Au 5d": {"electrons_per_atom": 9.5, "centre_eV": -4.86, "lower_mark_eV": -5.0, "upper_mark_eV": -4.7}, "C 2p": {"electrons_per_atom": 3.4, "centre_eV": -1.78, "lower_mark_eV": -2.8, "upper_mark_eV": -0.7}}, "states_at_the_fermi_level_per_eV_per_atom": 0.8, "mean_states_per_eV_per_atom_in_ranges_from_the_fermi_level": {"−1.5 to 0 eV": 0.73, "−0.3 to 0 eV": 0.84, "0 to 0.3 eV": 0.8, "0 to 1.5 eV": 0.56}, "shares_at_the_fermi_level_percent": {"Y 4d": 74, "C 2p": 4, "Au 5d": 2, "the rest": 21}, "states_at_the_fermi_level_per_eV_per_atom_of_its_element": {"Y 4d": 0.98, "Au 5d": 0.067, "C 2p": 0.15}}, "structure": {"cell": {"a": 6.989, "b": 9.579, "c": 6.747}, "sites": [["Y", "4c", 0.0184, 0.25, 0.0904], ["Y", "8d", 0.2109, 0.0463, 0.7066], ["Au", "4c", 0.4465, 0.25, 0.9805], ["C", "4a", 0, 0, 0]], "relaxed_in": "r²SCAN", "starting_structure": "a guess, made by putting other elements into another crystal's structure, and relaxing or resizing it with learned potentials"}, "ground_state": {"method": "r²SCAN", "program": "our DFT code", "energy_above_hull_meV_per_atom": 0, "magnetic_order": "none"}, "notes_on_the_results": {"notes": ["Part of Y 4d lies far down, among the s bands, which pull its lower mark down to −6.2 eV, and can pull its centre too, which comes out at −1.91 eV, so neither is given as a value.", "Within 1.5 eV of the Fermi level the density of states, per eV and atom and averaged over about 0.1 eV, is highest (1.11) at +1.35 eV. Within 1.5 eV of the Fermi level it is lowest (0.059) at +0.80 eV."]}, "run_times": {"this_property": ["Our DFT code, r²SCAN single point with density of states (20 atoms, 120 k-points, 700-point k-mesh for the density of states): 68 s on 16 vCPUs (AMD EPYC)."]}}